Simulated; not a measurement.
{"property": "nucleation of a metal on a surface: a small cluster, flat against heaped", "metal": "In", "atoms": 4, "substrate": "a free monolayer of MoS₂, with one top S in 16 missing", "series": ["In clusters on a free monolayer of MoS₂, with one top S in 16 missing, by the number of atoms", "Clusters of 4 atoms on a free monolayer of MoS₂, with one top S in 16 missing, by the metal", "Clusters of 4 In atoms, by the substrate"], "slab": "The sheet has the bulk crystal's lattice, and one atom is held so that it can't drift. Its cell has 47 atoms.", "method": "Plane-wave PAW DFT, with a dipole correction, a 2×2 k-mesh and 0.03 eV of Gaussian smearing, from which the energies are extrapolated to none. r²SCAN+rVV10 (cutoff 450 eV) chose the structures. PBEsol (420 eV) and rev-vdW-DF2 (420 eV) relaxed those again wherever they give a value, with no wider search. All are on r²SCAN+rVV10's lattice. HSE06+D3(BJ) (420 eV) gives single points on r²SCAN+rVV10's structures. In the DFT code each final energy had a search for lower electronic states with collinear spins, which doesn't try every magnetic order. There is no spin–orbit, zero-point or thermal term, and no vibrations were calculated. The free atom is in each method's lowest state, which needn't be the real atom's.", "search": "The learned potentials PET-MAD-S v1.6.0 and PET-OMat-S v1.0.0 (with D3) and a third one relaxed 530 random, grown and altered starts, and any that split or came within 4.3 Å of its periodic image was dropped. r²SCAN+rVV10 at 450 eV on a 1×1 k-mesh shifted off Γ began to relax 18 of their low structures, and went on with 6, of which 3 had the full settings. A potential also chose some of the relaxations' steps, but every structure here ends on DFT's own forces (at most 0.06 eV/Å, or 0.08 in the other relaxed methods). The heaped cluster was relaxed from a structure that another search had found.", "definitions": "A cluster is heaped if an atom sits on top of others, or stands over 1.2 Å above one and clearly further from the slab, so an upright one counts. Any other is called flat, and can be tilted, puckered or even three-dimensional. Either may be a saddle. One under which a bond of the slab has parted counts apart, as reacted. Reactions, alloying and defects weren't searched for. But for their difference, the energies are of the lower of flat and heaped, and a positive binding is a gain.", "known_errors": "This method missed our own marks against measurements. In r²SCAN+rVV10, dimers' binding on metals had a median error of 47% (0.09 eV; always guessing the measured median gives 34%), too strong in 6 of 14, with the right sign in 10 of 11 changes over 0.1 eV. Lone atoms' binding, nearly all on metals, had a median error of 26% (0.53 eV; always guessing the measured median gives 15%), too strong in 21 of 26, with the right sign in 48 of 62 changes over 0.1 eV. Whether the flat cluster of six is the lower gave the observed wetting in 50 of 59 pairs, and wrongly said 'wets' in 9 and 'does not wet' in 0, while guessing that metals alone are wetted gets 50. No nitride, silica or passivated face was among these. A search of twice the effort from another seed, on 25 random pairs of this sort, ended over 0.1 eV lower for 8 of 129 structures and as much higher for 1 (by at most 1.2 eV, or 11% of that one's binding against free atoms). It found 6 forms that the first hadn't, and missed 3. With a denser mesh (and a metal one layer thicker) or a wider sheet, the binding per atom of 12 clusters of four against free atoms moved by at most 0.09 eV (2%). Heaped less flat moved by at most 0.11 eV (10% of its mean size), but for one case whose new search missed the lowest heap, by 2.0 eV.", "doubts": ["The lone adatom sits in the cell's one vacancy, so a binding against lone adatoms or smaller clusters sets one cluster on one vacancy against parts that each have their own. It's far weaker than the binding of an atom that arrives over the perfect sheet, and a negative value doesn't mean that the atoms repel.", "Some of these results are doubtful; see the notes after them."], "note": "Its flat form's atoms differ in height by 1.7 Å, so that form isn't a level layer.", "energies_eV": {"heaped less flat, for the whole cluster (positive if flat is lower)": {"r²SCAN+rVV10": 0.24, "PBEsol": 0.21, "rev-vdW-DF2": 0.26, "HSE06+D3(BJ)": 0.37}, "binding per atom, against lone adatoms": {"r²SCAN+rVV10": -0.28, "PBEsol": -0.14, "rev-vdW-DF2": -0.24, "HSE06+D3(BJ)": -0.41}, "binding of the last atom, against a lone adatom": {"r²SCAN+rVV10": -0.34, "PBEsol": -0.14, "rev-vdW-DF2": -0.25}, "binding per atom, against free atoms": {"r²SCAN+rVV10": 2.36, "PBEsol": 2.42, "rev-vdW-DF2": 2.21, "HSE06+D3(BJ)": 2.62}, "binding against two clusters, of 2 and 2 atoms": {"r²SCAN+rVV10": -0.46, "PBEsol": -0.08, "rev-vdW-DF2": -0.17, "HSE06+D3(BJ)": -0.8}}, "agreement_on_the_sign": {"heaped less flat, for the whole cluster (positive if flat is lower)": "all 4 methods agree", "binding per atom, against lone adatoms": "all 4 methods agree"}, "structures_in_r²SCAN+rVV10": {"surface_cell_ang": [[12.69, 0.0], [-6.35, 10.99]], "flat": {"shape": "three-dimensional", "raised_atoms": 0, "distances_between_neighbours_ang": [3.02, 3.02, 3.02], "each_atom's_nearest_in_the_slab_ang": ["S 2.85, S 2.85", "Mo 2.84, Mo 2.84, Mo 2.84, S 3.26, S 3.26, S 3.26", "S 2.85, S 2.85", "S 2.85, S 2.85"], "heights_over_the_clean_slab's_highest_atom_but_H_ang": [2.29, 0.55, 2.29, 2.29], "largest_move_of_a_slab_atom_but_H_ang": 0.15, "bader_charge_e": 1.43, "atoms'_Hirshfeld_moments_muB": [0.0, 0.0, 0.0, 0.0], "moment_of_the_cell_muB": 0.0, "highest_filled_and_lowest_empty_level_on_the_mesh_from_the_vacuum_eV": [-4.32, -3.22], "binding_within_the_cluster_lifted_off_and_frozen_eV": 4.44, "binding_of_that_frozen_cluster_to_the_slab_eV": 4.99, "distance_to_its_periodic_image_ang": 8.4, "atoms_from_its_middle_ang": ["In 0.00 -2.47 0.43", "In 0.00 0.00 -1.30", "In 2.14 1.23 0.44", "In -2.14 1.24 0.43"], "nearest_slab_atoms_ang": ["Mo -1.62 0.93 -3.45", "Mo 1.62 0.93 -3.45", "Mo 0.00 -1.87 -3.45", "S -1.60 2.77 -1.90", "S 3.20 0.00 -1.90", "S 1.60 -2.77 -1.90", "S -3.20 0.00 -1.90", "S -1.60 -2.77 -1.90", "S 1.60 2.77 -1.90"]}, "heaped": {"shape": "three-dimensional", "raised_atoms": 1, "distances_between_neighbours_ang": [2.93, 3.11, 3.11, 3.24, 3.24], "each_atom's_nearest_in_the_slab_ang": ["Mo 2.80, Mo 2.86, Mo 2.86, S 3.16, S 3.16", "S 2.77, S 2.80", "S 2.77, S 2.80", "S 4.22"], "heights_over_the_clean_slab's_highest_atom_but_H_ang": [0.54, 2.25, 2.25, 3.37], "largest_move_of_a_slab_atom_but_H_ang": 0.13, "bader_charge_e": 1.26, "atoms'_Hirshfeld_moments_muB": [0.0, 0.0, 0.0, 0.0], "moment_of_the_cell_muB": 0.0, "highest_filled_and_lowest_empty_level_on_the_mesh_from_the_vacuum_eV": [-4.35, -3.64], "binding_within_the_cluster_lifted_off_and_frozen_eV": 4.68, "binding_of_that_frozen_cluster_to_the_slab_eV": 4.51, "distance_to_its_periodic_image_ang": 8.2, "atoms_from_its_middle_ang": ["In 0.41 0.24 -1.56", "In -1.85 1.52 0.15", "In 0.39 -2.36 0.15", "In 1.05 0.60 1.27"], "nearest_slab_atoms_ang": ["S 1.92 -2.56 -2.15", "S -1.26 2.95 -2.15", "S -2.84 0.20 -2.12", "S -1.25 -2.56 -2.12", "Mo 1.97 1.14 -3.71", "Mo -1.28 1.10 -3.69", "Mo 0.31 -1.66 -3.70", "S 3.52 0.21 -2.13", "S 1.94 2.95 -2.13"]}}, "states_in_HSE06+D3(BJ)": {"flat": {"moment_of_the_cell_muB": 0.0, "highest_filled_and_lowest_empty_level_on_the_mesh_from_the_vacuum_eV": [-4.39, -2.91]}, "heaped": {"moment_of_the_cell_muB": 0.0, "highest_filled_and_lowest_empty_level_on_the_mesh_from_the_vacuum_eV": [-4.42, -3.39]}, "clean slab": {"band_edges_from_the_vacuum_on_a_3x3_mesh_through_Gamma_eV": [-6.25, -4.62]}, "D3's_part_of_heaped_less_flat_which_can_jump_with_coordination_eV": 0.14}, "lone_adatom": {"binding_against_the_free_atom_eV": {"r²SCAN+rVV10": 2.63, "PBEsol": 2.56, "rev-vdW-DF2": 2.46, "HSE06+D3(BJ)": 3.02}, "in_r²SCAN+rVV10": {"each_atom's_nearest_in_the_slab_ang": ["S 3.29"], "heights_over_the_clean_slab's_highest_atom_but_H_ang": [1.25], "largest_move_of_a_slab_atom_but_H_ang": 0.1, "bader_charge_e": 0.54, "atoms'_Hirshfeld_moments_muB": [0.0], "moment_of_the_cell_muB": 1.0, "highest_filled_and_lowest_empty_level_on_the_mesh_from_the_vacuum_eV": [-5.15, -4.65]}}, "free_atom's_unpaired_electrons": {"r²SCAN+rVV10": 1.0, "PBEsol": 1.0, "rev-vdW-DF2": 1.0, "HSE06+D3(BJ)": 1.0}, "clean_slab_in_r²SCAN+rVV10": {"band_edges_from_the_vacuum_on_a_3x3_mesh_through_Gamma_eV": [-6.02, -4.85]}, "other_runs": "Those of the lone adatom, the clean slab and the other references are in this pair's record of two atoms, and each smaller cluster's in its own.", "notes_on_the_results": {"doubts": ["The program questioned the state or energy of the lone adatom in HSE06+D3(BJ) (dispersion_reference_change)."]}, "run_times": ["relaxations with a learned potential, and not DFT, 5 runs (51 atoms): 1 to 12 s each on one shared H100.", "search for a cluster's structures on the learned potential PET-MAD-S v1.6.0 (51 atoms): 436 s on 8 vCPUs (AMD EPYC).", "search for a cluster's structures on the learned potential PET-OMat-S v1.0.0 (51 atoms): 272 s on 8 vCPUs (AMD EPYC).", "r²SCAN+rVV10 points of a first look at a cluster, in the DFT code, 6 runs (51 atoms): 54 to 64 s each on 8 vCPUs (AMD EPYC).", "r²SCAN+rVV10 points of a first look at a cluster (first steps chosen on PET-MAD-S v1.6.0, corrected to them), in the DFT code, 8 runs (51 atoms): 62 to 95 s each on 8 vCPUs (AMD EPYC).", "r²SCAN+rVV10 points of a first look at a cluster (first steps chosen on PET-OMat-S v1.0.0, corrected to them), in the DFT code, 4 runs (51 atoms): 59 to 117 s each on 8 vCPUs (AMD EPYC).", "r²SCAN+rVV10 points that relax a cluster (first steps chosen on PET-MAD-S v1.6.0, corrected to them), in the DFT code, 2 runs (51 atoms): 31 to 33 s each on 8 vCPUs (AMD EPYC).", "r²SCAN+rVV10 points that relax a cluster (first steps chosen on PET-OMat-S v1.0.0, corrected to them), in the DFT code, 2 runs (51 atoms): 23 to 29 s each on 8 vCPUs (AMD EPYC).", "r²SCAN+rVV10 points that relax a cluster, in the DFT code, 2 runs (51 atoms): 23 to 30 s each on 8 vCPUs (AMD EPYC).", "r²SCAN+rVV10 points that relax a cluster, with the search for lower states (first steps chosen on PET-MAD-S v1.6.0, corrected to them), in the DFT code (51 atoms): 155 s on 16 vCPUs (AMD EPYC).", "r²SCAN+rVV10 points that relax a cluster, with the search for lower states (first steps chosen on PET-OMat-S v1.0.0, corrected to them), in the DFT code (51 atoms): 161 s on 16 vCPUs (AMD EPYC).", "r²SCAN+rVV10 points that relax a cluster, with the search for lower states, in the DFT code (51 atoms): 165 s on 16 vCPUs (AMD EPYC).", "PBEsol points that relax a cluster, with the search for lower states (first steps chosen on PET-MAD-S v1.6.0, corrected to them), in the DFT code (51 atoms): 45 s on 16 vCPUs (AMD EPYC).", "rev-vdW-DF2 points that relax a cluster, with the search for lower states (first steps chosen on PET-MAD-S v1.6.0, corrected to them), in the DFT code (51 atoms): 195 s on 16 vCPUs (Intel Xeon 6975P-C).", "HSE06+D3(BJ) single point of a cluster on its slab, with the search for lower states, in the DFT code, 2 runs (51 atoms): 816 to 2,300 s each on 32 vCPUs (AMD EPYC 9755, Intel Xeon).", "r²SCAN+rVV10 single points of a cluster lifted off its slab, with the search for lower states, in the DFT code, 2 runs (4 atoms): 85 to 143 s each on 8 vCPUs (AMD EPYC).", "PBEsol points that relax a cluster, with the search for lower states (first steps chosen on PET-OMat-S v1.0.0, corrected to them), in the DFT code (51 atoms): 112 s on 16 vCPUs (Intel Xeon 6975P-C).", "rev-vdW-DF2 points that relax a cluster, with the search for lower states (first steps chosen on PET-OMat-S v1.0.0, corrected to them), in the DFT code (51 atoms): 105 s on 16 vCPUs (Intel Xeon).", "r²SCAN+rVV10 points that relax a cluster, with the search for lower states, in the DFT code (51 atoms): 18 s on one H100.", "PBEsol points that relax a cluster, with the search for lower states, in the DFT code (51 atoms): 14 s on one H100.", "rev-vdW-DF2 points that relax a cluster, with the search for lower states, in the DFT code (51 atoms): 32 s on one H100.", "HSE06+D3(BJ) single point of a cluster on its slab, with the search for lower states, in the DFT code (51 atoms): 40 s on one H100.", "r²SCAN+rVV10 single points of a cluster lifted off its slab, with the search for lower states, in the DFT code (4 atoms): 18 s on one H100."]}